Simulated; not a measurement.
{"formula": "CsKTiSe3", "space_group": "C2/m", "property": "band gap", "method": {"name": "HSE06, without phonons or spin–orbit coupling, but for the values that name the coupling", "program": "dft", "known_error": "In our tests on 150 semiconductors to which it gave 1 to 4 eV, HSE06 missed the measured gap by 0.3 eV on average, and was up to about 1 eV too narrow in ionic ones."}, "values": {"band_gap_eV": 2.07, "gap_type": "direct", "valence_top_at": "Γ", "conduction_bottom_at": "Γ", "least_direct_gap_eV": 2.07, "band_gap_with_spin_orbit_eV": 2.07}, "structure": {"cell": {"a": 13.989, "b": 7.189, "c": 10.174, "beta": 126.28}, "sites": [["Cs", "4i", 0.1943, 0, 0.8241], ["K", "4i", 0.4167, 0, 0.6408], ["Ti", "4i", 0.123, 0, 0.1884], ["Se", "4g", 0, 0.2535, 0], ["Se", "4i", 0.1249, 0, 0.418], ["Se", "4i", 0.3133, 0, 0.254]], "relaxed_in": "r²SCAN+rVV10", "starting_structure": "a guess, made by putting other elements into another crystal's structure, and relaxing or resizing it with learned potentials"}, "ground_state": {"method": "r²SCAN+rVV10", "program": "dft", "energy_above_hull_meV_per_atom": 14, "band_gap_eV": 1.4, "magnetic_order": "none"}, "notes_on_the_results": {"notes": ["Spin–orbit coupling doesn't change the gap in r²SCAN on this structure, and so is taken not to change HSE06's."]}, "run_times": {"this_property": ["HSE06 single point with band energies (12 atoms, 45 k-points, bands at 7 k-points): 28 s on 32 vCPUs (AMD EPYC).", "r²SCAN single point, 2 runs (12 atoms): 13 s (30 k-points) and 24 s (108 k-points) on 4 vCPUs (AMD EPYC).", "r²SCAN single point with band energies (12 atoms, 30 k-points, bands at 72 k-points): 13 s on 16 vCPUs (AMD EPYC).", "r²SCAN single point with band energies (12 atoms, 30 k-points, bands at 27 k-points): 22 s on 4 vCPUs (AMD EPYC).", "r²SCAN+SOC single point with band energies (12 atoms, 30 k-points, with a search for the band edges over many further k-points): 23 s on 16 vCPUs (AMD EPYC).", "Together these used 28 vCPU-minutes.", "Of these, the runs added for a study of the band edges with spin–orbit coupling (methods run: r²SCAN, r²SCAN+SOC) used 14 vCPU-minutes.", "A calculation may also rest on runs that weren't added for it."]}}